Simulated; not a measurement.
{"series": "Selective deposition: Ru(tmm)(CO)₃ [tricarbonyl(trimethylenemethane)ruthenium] on a layer of MeSO₃H [methanesulfonic acid] on each surface", "what_changes": "the surface", "about": "These values are gathered from the members' own records, and the series may have further members that aren't given here. A pair of members is compared in the methods that have both. The methods disagree on it if two put it in opposite orders, each by more than any stated margin, and it's otherwise too close to tell if one is within that margin. Signs are counted likewise. A percentage is null where the mean size is within the margin. Agreement between methods doesn't show that they're right.", "quantities": [{"quantity": "the whole precursor's adsorption energy on the full layer, in eV", "methods_and_checks": ["Plane-wave PAW DFT on slabs in the DFT code. Learned potentials proposed the structures, r²SCAN+rVV10 converged them, and any other method is a single point on those. Energies have no zero-point terms. Each member has the fastest of its searched reactions, by transition-state theory at 250 °C and 10 Pa, so the sort can change along the series. A product can fall back until its by-product leaves, or until a further step uses it up, which is assumed to take a second. An H atom that splits off an arriving molecule on a metal is assumed not to return. The layer is one packing in a small periodic cell, on an ideal slab, and a missing molecule repeats in every cell. A real layer has a range of gaps, and boundaries and dirt, and can spread aside to make room. A co-reactant can also change it, as by hydrolysing a silane's remaining ligands. So these numbers don't say whether a real film grows. No barrier in a layer has been checked against a measurement. Forty cases on layers were searched again, from another seed and with twice the effort. In r²SCAN+rVV10, 76 bound states moved by 0.06 eV on average (5% of the binding), and three were lower by 0.2 to 0.9 eV. 126 reactions' tops moved by 0.15 eV (13% of their mean distance from the gas's level): 12 were lower by 0.2 to 1.3 eV, and 14 higher by 0.2 to 1.0. So the fastest rate at 250 °C moved over a hundredfold on 17 of 75 faces. Both searches share their potentials and their rules for sites, and can miss the same path. These are calculated steps on ideal slabs, and no forecast of whether or where a film grows, even where the methods agree. A rule that we built on such steps called 22 of 50 published cases of selective deposition rightly (44%), where always saying “no selectivity” gets 25."], "members": [{"member": "amorphous SiO₂ with 4.1 OH per nm²", "r²SCAN+rVV10": -0.67, "rev-vdW-DF2": -0.54, "optB88-vdW": -0.83, "HSE06-D3(BJ)": -0.68, "ωB97M-V": -0.72}, {"member": "amorphous Si₃N₄ with 4.3 NH₂ and 4.3 NH per nm²", "r²SCAN+rVV10": -0.68, "rev-vdW-DF2": -0.54, "optB88-vdW": -0.81, "HSE06-D3(BJ)": -0.68, "ωB97M-V": -0.74}, {"member": "bare Cu(111)", "r²SCAN+rVV10": -0.5, "rev-vdW-DF2": -0.42, "optB88-vdW": -0.6}, {"member": "bare Ru(0001)", "r²SCAN+rVV10": -0.41, "rev-vdW-DF2": -0.32, "optB88-vdW": -0.52}, {"member": "methylated amorphous SiO₂ (a model of SiOCH), with 2.8 Si–CH₃ and 1.4 OH per nm²", "r²SCAN+rVV10": -0.48, "rev-vdW-DF2": -0.41, "optB88-vdW": -0.65, "HSE06-D3(BJ)": -0.57, "ωB97M-V": -0.52}]}, {"quantity": "the energy of the fastest reaction's top on the full layer, from the reactants, in eV", "methods_and_checks": ["Plane-wave PAW DFT on slabs in the DFT code. Learned potentials proposed the structures, r²SCAN+rVV10 converged them, and any other method is a single point on those. Energies have no zero-point terms. Each member has the fastest of its searched reactions, by transition-state theory at 250 °C and 10 Pa, so the sort can change along the series. A product can fall back until its by-product leaves, or until a further step uses it up, which is assumed to take a second. An H atom that splits off an arriving molecule on a metal is assumed not to return. The layer is one packing in a small periodic cell, on an ideal slab, and a missing molecule repeats in every cell. A real layer has a range of gaps, and boundaries and dirt, and can spread aside to make room. A co-reactant can also change it, as by hydrolysing a silane's remaining ligands. So these numbers don't say whether a real film grows. No barrier in a layer has been checked against a measurement. Forty cases on layers were searched again, from another seed and with twice the effort. In r²SCAN+rVV10, 76 bound states moved by 0.06 eV on average (5% of the binding), and three were lower by 0.2 to 0.9 eV. 126 reactions' tops moved by 0.15 eV (13% of their mean distance from the gas's level): 12 were lower by 0.2 to 1.3 eV, and 14 higher by 0.2 to 1.0. So the fastest rate at 250 °C moved over a hundredfold on 17 of 75 faces. Both searches share their potentials and their rules for sites, and can miss the same path. These are calculated steps on ideal slabs, and no forecast of whether or where a film grows, even where the methods agree. A rule that we built on such steps called 22 of 50 published cases of selective deposition rightly (44%), where always saying “no selectivity” gets 25."], "members": [{"member": "amorphous SiO₂ with 4.1 OH per nm²", "note": "[CH₃O₃S]* + Ru(tmm)(CO)₃ → [CH₃O₃S]Ru(tmm)(CO)₂* + CO, where the inhibitor's group is in square brackets. Its top is a constrained structure, and no saddle.", "r²SCAN+rVV10": 1.76, "rev-vdW-DF2": 1.84, "optB88-vdW": 1.51, "HSE06-D3(BJ)": 1.78, "ωB97M-V": 1.6}, {"member": "amorphous Si₃N₄ with 4.3 NH₂ and 4.3 NH per nm²", "note": "[CH₃O₃S]* + Ru(tmm)(CO)₃ → [CH₃O₃S]Ru(tmm)(CO)₂* + CO, where the inhibitor's group is in square brackets.", "r²SCAN+rVV10": 1.3, "rev-vdW-DF2": 1.36, "optB88-vdW": 1.08, "HSE06-D3(BJ)": 1.28, "ωB97M-V": 1.11}, {"member": "bare Cu(111)", "note": "[CH₃O₃S]* + Ru(tmm)(CO)₃ → [CH₃O₃S]Ru(tmm)(CO)₂* + CO, where the inhibitor's group is in square brackets.", "r²SCAN+rVV10": 1.48, "rev-vdW-DF2": 1.56, "optB88-vdW": 1.27}, {"member": "bare Ru(0001)", "note": "[CH₃O₃S]* + Ru(tmm)(CO)₃ → [CH₃O₃S]Ru(tmm)(CO)₂* + CO, where the inhibitor's group is in square brackets. Its product has a RuC₇H₉SO₅ with no bond to the face or the layer. Whether that would stay wasn't calculated.", "rev-vdW-DF2": 1.27, "optB88-vdW": 1.0}, {"member": "methylated amorphous SiO₂ (a model of SiOCH), with 2.8 Si–CH₃ and 1.4 OH per nm²", "note": "Ru(tmm)(CO)₃ → Ru(tmm)(CO)₂* + CO.", "r²SCAN+rVV10": 1.35, "rev-vdW-DF2": 1.43, "optB88-vdW": 1.09, "HSE06-D3(BJ)": 1.26, "ωB97M-V": 1.05}]}, {"quantity": "the whole precursor's adsorption energy on the layer with one molecule missing, in eV", "methods_and_checks": ["Plane-wave PAW DFT on slabs in the DFT code. Learned potentials proposed the structures, r²SCAN+rVV10 converged them, and any other method is a single point on those. Energies have no zero-point terms. Each member has the fastest of its searched reactions, by transition-state theory at 250 °C and 10 Pa, so the sort can change along the series. A product can fall back until its by-product leaves, or until a further step uses it up, which is assumed to take a second. An H atom that splits off an arriving molecule on a metal is assumed not to return. The layer is one packing in a small periodic cell, on an ideal slab, and a missing molecule repeats in every cell. A real layer has a range of gaps, and boundaries and dirt, and can spread aside to make room. A co-reactant can also change it, as by hydrolysing a silane's remaining ligands. So these numbers don't say whether a real film grows. No barrier in a layer has been checked against a measurement. Forty cases on layers were searched again, from another seed and with twice the effort. In r²SCAN+rVV10, 76 bound states moved by 0.06 eV on average (5% of the binding), and three were lower by 0.2 to 0.9 eV. 126 reactions' tops moved by 0.15 eV (13% of their mean distance from the gas's level): 12 were lower by 0.2 to 1.3 eV, and 14 higher by 0.2 to 1.0. So the fastest rate at 250 °C moved over a hundredfold on 17 of 75 faces. Both searches share their potentials and their rules for sites, and can miss the same path. These are calculated steps on ideal slabs, and no forecast of whether or where a film grows, even where the methods agree. A rule that we built on such steps called 22 of 50 published cases of selective deposition rightly (44%), where always saying “no selectivity” gets 25."], "members": [{"member": "amorphous SiO₂ with 4.1 OH per nm²", "r²SCAN+rVV10": -0.83, "rev-vdW-DF2": -0.75, "optB88-vdW": -1.06, "HSE06-D3(BJ)": -0.89, "ωB97M-V": -0.86}, {"member": "amorphous Si₃N₄ with 4.3 NH₂ and 4.3 NH per nm²", "r²SCAN+rVV10": -0.67, "rev-vdW-DF2": -0.58, "optB88-vdW": -0.84, "HSE06-D3(BJ)": -0.71, "ωB97M-V": -0.71}, {"member": "bare Cu(111)", "r²SCAN+rVV10": -0.63, "rev-vdW-DF2": -0.44, "optB88-vdW": -0.75}, {"member": "bare Ru(0001)", "r²SCAN+rVV10": -0.66, "rev-vdW-DF2": -0.55, "optB88-vdW": -0.79}]}, {"quantity": "the energy of the fastest reaction's top on the layer with one molecule missing, from the reactants, in eV", "methods_and_checks": ["Plane-wave PAW DFT on slabs in the DFT code. Learned potentials proposed the structures, r²SCAN+rVV10 converged them, and any other method is a single point on those. Energies have no zero-point terms. Each member has the fastest of its searched reactions, by transition-state theory at 250 °C and 10 Pa, so the sort can change along the series. A product can fall back until its by-product leaves, or until a further step uses it up, which is assumed to take a second. An H atom that splits off an arriving molecule on a metal is assumed not to return. The layer is one packing in a small periodic cell, on an ideal slab, and a missing molecule repeats in every cell. A real layer has a range of gaps, and boundaries and dirt, and can spread aside to make room. A co-reactant can also change it, as by hydrolysing a silane's remaining ligands. So these numbers don't say whether a real film grows. No barrier in a layer has been checked against a measurement. Forty cases on layers were searched again, from another seed and with twice the effort. In r²SCAN+rVV10, 76 bound states moved by 0.06 eV on average (5% of the binding), and three were lower by 0.2 to 0.9 eV. 126 reactions' tops moved by 0.15 eV (13% of their mean distance from the gas's level): 12 were lower by 0.2 to 1.3 eV, and 14 higher by 0.2 to 1.0. So the fastest rate at 250 °C moved over a hundredfold on 17 of 75 faces. Both searches share their potentials and their rules for sites, and can miss the same path. These are calculated steps on ideal slabs, and no forecast of whether or where a film grows, even where the methods agree. A rule that we built on such steps called 22 of 50 published cases of selective deposition rightly (44%), where always saying “no selectivity” gets 25."], "members": [{"member": "amorphous SiO₂ with 4.1 OH per nm²", "note": "Ru(tmm)(CO)₃ → Ru(tmm)(CO)₂* + CO. Its product has no bond to the surface, and may desorb.", "rev-vdW-DF2": 1.24, "optB88-vdW": 0.82, "HSE06-D3(BJ)": 1.05, "ωB97M-V": 0.86}, {"member": "amorphous Si₃N₄ with 4.3 NH₂ and 4.3 NH per nm²", "note": "[CH₃O₃S]* + Ru(tmm)(CO)₃ → [CH₃O₃S]Ru(tmm)(CO)₂* + CO, where the inhibitor's group is in square brackets.", "r²SCAN+rVV10": 1.27, "rev-vdW-DF2": 1.32, "optB88-vdW": 1.04, "ωB97M-V": 1.08}, {"member": "bare Cu(111)", "note": "[CH₃O₃S]* + Ru(tmm)(CO)₃ → [CH₃O₃S]Ru(tmm)(CO)₂* + CO, where the inhibitor's group is in square brackets.", "r²SCAN+rVV10": 1.21, "rev-vdW-DF2": 1.33, "optB88-vdW": 1.02}, {"member": "bare Ru(0001)", "note": "[CH₃O₃S]* + Ru(tmm)(CO)₃ → [CH₃O₃S]Ru(tmm)(CO)₂* + CO, where the inhibitor's group is in square brackets.", "r²SCAN+rVV10": 0.9, "rev-vdW-DF2": 0.95, "optB88-vdW": 0.59}]}]}